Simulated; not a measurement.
{"material": "R-3c Zr₃O(0001) on Pnma ScAlO₃(110)", "family": "metals on semiconductors and insulators", "design": {"substrate": "ScAlO3", "film": "Zr3O", "fit": 1}, "method": "One abrupt interface between two stoichiometric slabs in vacuum, at 0 K, with the film strained to the substrate. Indices are on the axes of each space group's standard setting. Each crystal was relaxed beforehand in r²SCAN+rVV10 in VASP. The learned potential PET-MAD ranked its faces and endings, and with D3 chose the arrangement, and but for magnetic metals and some other magnets set the film's thinning and inner displacements and each slab's far face, which DFT holds as they are. r²SCAN+rVV10 in our DFT code (PAW, 480 eV, dipole correction) relaxed up to 6 Å on each side of the interface, and the same atoms of each slab alone, for up to three pairs of endings. The values are those of the pair with the highest work of separation less the cost of its two cuts, which is the potential's less what the bare slabs gain in DFT. Band edges are those of the unstrained bulk crystals in HSE06, plus any spin–orbit shift from r²SCAN in VASP, lined up by the atoms' potentials in each slab's middle, and followed to the interface along any field there.", "check_against_measurements": {"summary": "The barriers were compared with published measurements on 249 pairs, whatever face was measured and with a pair's two barriers related by its measured gap, and were 0.45 eV off for electrons and 0.53 for holes (root mean square), with the largest misses on wide gaps. Their differences between two substrates under one metal beat predicting none, though for electrons only narrowly without the gaps of over 5 eV, but those between two metals on one substrate didn't: they were 0.44 eV off against 0.38, though 70% of those measured at 0.2 eV or more had the right sign. The works were compared with those of 62 pairs, mostly from liquid drops on ceramics or glass and then raised by 28% (the median by which the solid metals' calculated surface energies exceed their liquids' measured surface tensions), and were 0.76 J/m² too high on average, most of all on nitrides, SiC and diamond, and their differences were worse than predicting none (1.04 against 0.54 J/m²). The dipole is unchecked. Where two metals' barriers were calculated to differ by 0.65 eV or more, the measured difference was typically a third of that, so a ranking of metals is the calculation's, and may not hold in real contacts. The 25 electron barriers that were calculated at 0.6 eV or less, with 1.5 eV or more for holes, were 0.5 eV too low on average. About a fifth of the library was added after this comparison: most of its magnets, ordered alloys and semimetals, every crystal of over 24 atoms, and those with Pr, Nd or a noble gas. Eleven electron barriers with those metals, seven of them Cr's, were then 0.77 eV off, or 0.43 without Cr on BN, which was 2.2 eV too low. Three more were stopped unfinished.", "properties": {"electron barrier": {"bar": "missed, with an error in a change of substrate of 0.63 eV, against a bar of 0.40 and 1.31 for predicting no change", "least_change_taken_as_resolved": "0.65 eV"}, "hole barrier": {"bar": "missed, with an error in a change of substrate of 0.80 eV, against a bar of 0.40 and 1.71 for predicting no change", "least_change_taken_as_resolved": "0.8 eV"}}, "failed": {"a barrier's change between two metals on one substrate": "an error of 0.44 eV, against a bar of 0.40 and 0.38 for predicting no change", "work of separation": "an error in a change of 1.04 J/m², against a bar of 0.45 and 0.54 for predicting no change"}}, "known_limit": "Against measurements of liquid metals on crystals with a gap, this method's works of separation did worse than predicting no change. They are those of ideal, clean faces, and can be many times the measured ones, above all on diamond, SiC and nitrides.", "warnings": ["Nothing tests how far the two crystals would react in time, or whether this interface could be grown. Other faces, endings or oxygen contents can give very different values."], "caution": "Some of these results are doubtful; see the notes after them.", "substrate": {"formula": "ScAlO3", "space_group": "Pnma", "lattice_lengths_A": [5.224, 7.183, 4.926], "face": "(110)", "cells_in_the_ending": 1, "outer_planes_before_relaxing": "O₂, ScO at 0.6 Å, Al₂ at 1.2 Å, ScO at 1.9 Å (the cut goes through a plane of ScO₃, and leaves it partly filled, with O₂)", "on_the_relaxed_bare_face": "each element's outermost atom lies at a depth of 0.0 Å for O, 0.5 Å for Sc and 1.2 Å for Al", "hse06_gap_eV": 6.54, "r2scan_rvv10_gap_without_spin_orbit_coupling_eV": 5.15, "spin_orbit_coupling_included": false, "bare_ionisation_energy_eV": 8.46, "bare_electron_affinity_eV": 1.92}, "film": {"formula": "Zr3O", "space_group": "R-3c", "lattice_lengths_A": [5.644, 5.644, 15.541], "face": "(0001)", "cells_in_the_ending": 1, "outer_planes_before_relaxing": "Zr₃, O at 1.3 Å, Zr₃ at 2.6 Å", "on_the_relaxed_bare_face": "each element's outermost atom lies at a depth of 0.0 Å for Zr and 1.2 Å for O", "note": "The lattice lengths are the unstrained crystal's, and the bare levels the strained film's.", "bare_work_function_eV": 4.33}, "fit": "3 cells of Zr₃O(0001) on 2 of ScAlO₃(110), with [1-100] along [001], in 87.5 Å² and 240 atoms; the film is strained by +4.9% and +0.8% in the plane and −1.8% along its normal", "values": {"electron_barrier_eV": 2.04, "hole_barrier_eV": 4.49, "work_of_separation_J_per_m2": 2.37, "shortest_distance_across_A": 2.03, "interface_dipole_eV": 0.36}, "standard_errors": {}, "definitions": {"electron_barrier_eV": "The substrate's conduction edge less the Fermi level.", "hole_barrier_eV": "The Fermi level less the substrate's valence edge.", "work_of_separation_J_per_m2": "The energy to part the interface into two relaxed slabs, with the film still strained.", "shortest_distance_across_A": "The shortest distance between an atom of the substrate and one of the film.", "interface_dipole_eV": "How far joining raises the film's levels against the substrate's, from where a common vacuum level puts them."}, "search": ["the learned potential PET-MAD, with D3's dispersion, relaxed 128 placings of 4 pairs of endings, and has a work of separation of 2.37 J/m² for this one", "ScAlO₃ ends, before relaxing and in one cell of its face, in O₂, ScO at 0.6 Å, Al₂ at 1.2 Å, ScO at 1.9 Å (the cut goes through a plane of ScO₃, and leaves it partly filled, with O₂)", "Zr₃O ends, before relaxing and in one cell of its face, in Zr₃, O at 1.3 Å, Zr₃ at 2.6 Å"], "other_endings": ["in the same DFT with ScAlO₃ ending in Sc, O₂ at 0.4 Å, O at 0.8 Å, Al₂ at 1.4 Å (the cut goes through a plane of ScO₄, and leaves it partly filled, with O₂), which ranks 0.37 J/m² behind: electron barrier 2.26 eV, hole barrier 4.28 eV, dipole +1.33 eV and work of separation 1.98 J/m², with a bare ionisation energy of 7.27 eV for ScAlO₃ and Zr–O nearest across (its joined cell's furthest atom, of Sc, moved 0.93 Å)", "in the same DFT with ScAlO₃ ending in Sc, O₂ at 0.4 Å, O at 0.8 Å, Al₂ at 1.4 Å (the cut goes through a plane of ScO₄, and leaves it partly filled, with O₂) and Zr₃O ending in O, Zr₃ at 1.3 Å, O at 2.6 Å, which ranks 0.58 J/m² behind: electron barrier 1.83 eV, hole barrier 4.71 eV, dipole +1.41 eV and work of separation 1.80 J/m², with a bare ionisation energy of 7.27 eV for ScAlO₃, a bare work function of 3.97 eV for Zr₃O and O–Al nearest across (its joined cell's furthest atom, of O, moved 2.91 Å; less sure, for a rearranged joined cell and the start of a reaction or of mixing)"], "bonding": "shortest distance across 2.03 Å (Zr–O, the film's atom first); contacts within 1.17 times their covalent radii and 0.7 Å of both atoms' shortest: Zr–O 12.6 per nm² at 2.03–2.81 Å, Zr–Sc 2.3 per nm² at 2.85–2.88 Å, Zr–Al 2.3 per nm² at 2.95–3.12 Å", "structure": {"cell_A": [[-9.851, 0.0, 0.0], [-4.926, -8.882, 0.0], [0.0, 0.0, 44.8]], "symbols": "O O Sc O Al Al O Sc O O O O Sc O Al Al O Sc O O O O Sc O Al Al O Sc O O O O Sc O Al Al O Sc O O O O Sc O Al Al O Sc O O O O Sc O Al Al O Sc O O O O Sc O Al Al O Sc O O O O Sc O Al Al O Sc O O O O Sc O Al Al O Sc O O O O Sc O Al Al O Sc O O O O Sc O Al Al O Sc O O O O Sc O Al Al O Sc O O O O Sc O Al Al O Sc O O O O Sc O Al Al O Sc O O O O Sc O Al Al O Sc O O O O Sc O Al Al O Sc O O O O Sc O Al Al O Sc O O O O Sc O Al Al O Sc O O O Zr Zr Zr O Zr Zr Zr O Zr Zr Zr O Zr Zr Zr O Zr Zr Zr O Zr Zr Zr O Zr Zr Zr O Zr Zr Zr O Zr Zr Zr O Zr Zr Zr O Zr Zr Zr O Zr Zr Zr O Zr Zr Zr O Zr Zr Zr O Zr Zr Zr", "substrate_atoms": 180, "positions_from_the_learned_potential_A": [[-8.0, -2.05, 6.5], [-5.65, -0.62, 6.94], [-4.84, -2.49, 6.99], [-5.98, -4.45, 7.09], [-9.75, -5.39, 7.99], [-7.2, -1.12, 7.75], [-8.57, -6.67, 8.1], [-9.82, -8.37, 8.47], [-9.03, -3.86, 8.6], [-6.33, -2.34, 8.81], [-8.81, -1.27, 8.87], [-6.87, -8.57, 8.94], [-7.08, -4.21, 8.91], [-5.96, -6.08, 9.2], [-7.49, -7.01, 9.77], [-9.76, -2.58, 9.88], [-8.97, -7.95, 10.41], [-7.48, -0.88, 10.63], [-8.02, -5.42, 10.6], [-5.84, -3.91, 10.82], [-8.32, -2.78, 10.98], [-5.51, -1.26, 11.08], [-5.05, -5.82, 11.19], [-6.48, -7.6, 11.37], [-9.86, -8.55, 11.94], [-7.4, -4.11, 11.9], [-8.33, -0.62, 12.51], [-9.75, -2.44, 12.7], [-9.27, -6.96, 12.81], [-6.45, -5.39, 12.97], [-8.91, -4.35, 13.02], [-6.8, -2.79, 13.18], [-7.28, -7.31, 13.29], [-5.87, -0.25, 13.48], [-7.39, -1.2, 14.05], [-9.85, -5.64, 14.05], [-8.91, -2.15, 14.62], [-7.49, -3.98, 14.81], [-7.97, -8.5, 14.92], [-5.87, -6.93, 15.08], [-8.33, -5.89, 15.13], [-5.51, -4.32, 15.29], [-5.03, -8.85, 15.4], [-6.45, -1.79, 15.6], [-9.85, -2.74, 16.16], [-7.39, -7.18, 16.16], [-8.33, -3.69, 16.73], [-9.75, -5.51, 16.92], [-9.27, -1.15, 17.04], [-6.45, -8.47, 17.2], [-8.91, -7.43, 17.24], [-6.8, -5.86, 17.4], [-7.28, -1.5, 17.51], [-5.87, -3.32, 17.71], [-7.39, -4.27, 18.28], [-9.85, -8.71, 18.28], [-8.91, -5.22, 18.84], [-7.49, -7.05, 19.04], [-7.97, -2.69, 19.15], [-5.87, -1.12, 19.31], [-8.33, -0.08, 19.35], [-5.51, -7.39, 19.51], [-5.03, -3.04, 19.63], [-6.45, -4.86, 19.82], [-9.84, -5.81, 20.35], [-7.39, -1.35, 20.36], [-8.32, -6.78, 20.96], [-9.76, -8.55, 21.14], [-9.26, -4.23, 21.24], [-6.45, -2.65, 21.42], [-8.92, -1.57, 21.49], [-6.82, -0.03, 21.69], [-7.29, -4.57, 21.7], [-5.81, -6.44, 21.98], [-7.35, -7.35, 22.49], [-9.88, -2.91, 22.39], [-8.9, -8.26, 23.16], [-7.55, -1.26, 23.23], [-7.92, -5.81, 23.31], [-5.84, -4.24, 23.56], [-8.3, -3.2, 23.45], [-5.59, -1.55, 23.74], [-4.97, -6.19, 23.99], [-6.49, -7.94, 24.17], [-5.02, -0.02, 24.69], [-7.4, -4.61, 24.57], [-8.39, -1.16, 25.19], [-9.65, -2.92, 25.06], [-9.06, -4.87, 25.3], [-6.86, -3.43, 25.85], [-3.07, -2.05, 6.5], [-0.72, -0.62, 6.94], [-9.77, -2.49, 6.99], [-10.91, -4.45, 7.09], [-4.82, -5.39, 7.99], [-2.27, -1.12, 7.75], [-13.49, -6.67, 8.1], [-4.89, -8.37, 8.47], [-4.11, -3.86, 8.6], [-1.41, -2.34, 8.81], [-3.89, -1.27, 8.87], [-11.8, -8.57, 8.94], [-12.01, -4.21, 8.91], [-10.88, -6.08, 9.2], [-12.42, -7.01, 9.77], [-4.84, -2.58, 9.88], [-13.89, -7.95, 10.41], [-2.56, -0.88, 10.63], [-3.1, -5.42, 10.6], [-10.76, -3.91, 10.82], [-3.39, -2.78, 10.98], [-10.43, -1.26, 11.08], [-9.98, -5.82, 11.19], [-11.41, -7.6, 11.37], [-4.93, -8.55, 11.94], [-2.47, -4.11, 11.9], [-3.4, -0.62, 12.51], [-4.82, -2.44, 12.7], [-4.34, -6.96, 12.81], [-11.37, -5.39, 12.97], [-3.98, -4.35, 13.02], [-1.88, -2.79, 13.18], [-12.21, -7.31, 13.29], [-0.94, -0.25, 13.48], [-2.46, -1.2, 14.05], [-4.93, -5.64, 14.05], [-3.98, -2.15, 14.62], [-2.57, -3.98, 14.81], [-12.9, -8.5, 14.92], [-10.79, -6.93, 15.08], [-3.4, -5.89, 15.13], [-10.44, -4.32, 15.29], [-9.95, -8.85, 15.4], [-1.52, -1.79, 15.6], [-4.93, -2.74, 16.16], [-12.31, -7.18, 16.16], [-3.4, -3.69, 16.73], [-4.82, -5.51, 16.92], [-4.34, -1.15, 17.04], [-11.37, -8.47, 17.2], [-13.84, -7.43, 17.24], [-11.73, -5.86, 17.4], [-2.36, -1.5, 17.51], [-10.79, -3.32, 17.71], [-2.46, -4.27, 18.28], [-4.93, -8.71, 18.28], [-3.98, -5.22, 18.84], [-12.42, -7.05, 19.04], [-3.05, -2.69, 19.15], [-0.94, -1.12, 19.31], [-3.4, -0.08, 19.35], [-10.44, -7.39, 19.51], [-9.95, -3.04, 19.63], [-11.37, -4.86, 19.82], [-4.92, -5.81, 20.38], [-2.46, -1.36, 20.37], [-13.24, -6.74, 21.0], [-4.81, -8.52, 21.15], [-4.35, -4.21, 21.26], [-1.53, -2.68, 21.38], [-3.98, -1.56, 21.5], [-1.86, -0.05, 21.67], [-12.22, -4.61, 21.65], [-10.78, -6.39, 21.93], [-12.27, -7.33, 22.59], [-4.93, -2.88, 22.43], [-13.82, -8.25, 23.23], [-2.64, -1.14, 23.3], [-12.86, -5.74, 23.44], [-10.82, -4.2, 23.47], [-3.43, -3.07, 23.55], [-10.51, -1.59, 23.73], [-9.89, -6.16, 23.81], [-11.24, -7.75, 24.16], [-9.89, -0.09, 24.66], [-2.52, -4.3, 24.46], [-3.48, -1.06, 25.28], [-4.94, -2.89, 25.16], [-4.01, -4.7, 25.61], [-11.5, -3.5, 25.9], [-9.32, -0.84, 38.3], [-1.03, -1.79, 37.3], [-4.41, -7.86, 37.36], [-7.72, -1.71, 37.3], [-10.94, -3.81, 36.07], [-10.97, -5.74, 34.87], [-2.67, -2.78, 34.83], [-9.29, -2.93, 34.87], [-12.56, -6.75, 33.59], [-4.32, -7.74, 32.29], [-7.68, -1.82, 32.33], [-1.07, -1.71, 32.31], [-9.29, -0.81, 31.02], [-9.21, -2.81, 29.78], [-6.01, -8.74, 29.67], [-12.54, -8.86, 29.75], [-10.84, -3.84, 28.59], [-2.75, -4.69, 27.37], [-1.09, -1.88, 27.4], [-9.35, -4.92, 27.31], [-4.39, -3.8, 38.3], [-5.96, -4.75, 37.3], [-4.41, -1.94, 37.36], [-2.79, -4.67, 37.3], [-6.01, -6.77, 36.07], [-6.05, -8.7, 34.87], [-7.6, -5.74, 34.83], [-4.36, -5.89, 34.87], [-2.71, -0.83, 33.59], [-4.32, -1.82, 32.29], [-2.75, -4.78, 32.33], [-5.99, -4.67, 32.31], [-4.35, -3.8, 31.04], [-4.41, -5.77, 29.81], [-5.89, -2.79, 29.7], [-2.68, -2.9, 29.83], [-5.97, -6.83, 28.46], [-7.1, -7.66, 26.33], [-5.92, -4.89, 27.24], [-14.11, -7.74, 27.32], [-9.32, -6.76, 38.3], [-10.88, -7.71, 37.3], [-9.33, -4.9, 37.36], [-7.72, -7.63, 37.3], [-6.01, -0.84, 36.07], [-6.05, -2.78, 34.87], [-12.52, -8.7, 34.83], [-9.29, -8.85, 34.87], [-7.63, -3.79, 33.59], [-9.24, -4.78, 32.29], [-7.68, -7.74, 32.33], [-10.92, -7.63, 32.31], [-9.26, -6.71, 31.08], [-9.37, -8.66, 29.92], [-10.92, -5.75, 29.85], [-7.62, -5.96, 29.69], [-5.92, -0.79, 28.56], [-7.33, -1.7, 27.04], [-10.87, -7.61, 27.33], [-4.11, -1.21, 27.36]], "relaxed_positions_A": [[-8.0, -2.05, 6.5], [-5.65, -0.62, 6.94], [-4.84, -2.49, 6.99], [-5.98, -4.45, 7.09], [-9.75, -5.39, 7.99], [-7.2, -1.12, 7.75], [-8.57, -6.67, 8.1], [-9.82, -8.37, 8.47], [-9.03, -3.86, 8.6], [-6.33, -2.34, 8.81], [-8.81, -1.27, 8.87], [-6.87, -8.57, 8.94], [-7.08, -4.21, 8.91], [-5.96, -6.08, 9.2], [-7.49, -7.01, 9.77], [-9.76, -2.58, 9.88], [-8.97, -7.95, 10.41], [-7.48, -0.88, 10.63], [-8.02, -5.42, 10.6], [-5.84, -3.91, 10.82], [-8.32, -2.78, 10.98], [-5.51, -1.26, 11.08], [-5.05, -5.82, 11.19], [-6.48, -7.6, 11.37], [-9.86, -8.55, 11.94], [-7.4, -4.11, 11.9], [-8.33, -0.62, 12.51], [-9.75, -2.44, 12.7], [-9.27, -6.96, 12.81], [-6.45, -5.39, 12.97], [-8.91, -4.35, 13.02], [-6.8, -2.79, 13.18], [-7.28, -7.31, 13.29], [-5.87, -0.25, 13.48], [-7.39, -1.2, 14.05], [-9.85, -5.64, 14.05], [-8.91, -2.15, 14.62], [-7.49, -3.98, 14.81], [-7.97, -8.5, 14.92], [-5.87, -6.93, 15.08], [-8.33, -5.89, 15.13], [-5.51, -4.32, 15.29], [-5.03, -8.85, 15.4], [-6.45, -1.79, 15.6], [-9.85, -2.74, 16.16], [-7.39, -7.18, 16.16], [-8.33, -3.69, 16.73], [-9.75, -5.51, 16.92], [-9.27, -1.15, 17.04], [-6.45, -8.47, 17.2], [-8.91, -7.43, 17.24], [-6.8, -5.86, 17.4], [-7.28, -1.5, 17.51], [-5.87, -3.32, 17.71], [-7.39, -4.27, 18.28], [-9.85, -8.71, 18.28], [-8.91, -5.22, 18.84], [-7.49, -7.05, 19.04], [-7.97, -2.69, 19.15], [-5.87, -1.12, 19.31], [-8.33, -0.08, 19.35], [-5.51, -7.39, 19.51], [-5.03, -3.04, 19.63], [-6.45, -4.86, 19.82], [-9.84, -5.81, 20.39], [-7.39, -1.36, 20.39], [-8.32, -6.78, 20.96], [-9.76, -8.54, 21.19], [-9.24, -4.21, 21.23], [-6.43, -2.67, 21.38], [-8.92, -1.56, 21.48], [-6.82, -0.04, 21.66], [-7.27, -4.58, 21.71], [-5.82, -6.43, 21.97], [-7.35, -7.34, 22.53], [-9.86, -2.89, 22.41], [-8.89, -8.28, 23.17], [-7.52, -1.16, 23.32], [-7.95, -5.79, 23.32], [-5.84, -4.23, 23.52], [-8.28, -3.13, 23.45], [-5.56, -1.57, 23.7], [-4.96, -6.16, 24.04], [-6.5, -7.93, 24.16], [-5.02, -0.03, 24.71], [-7.42, -4.49, 24.5], [-8.42, -1.11, 25.25], [-9.68, -2.88, 25.07], [-9.02, -4.8, 25.31], [-6.81, -3.43, 25.81], [-3.07, -2.05, 6.5], [-0.72, -0.62, 6.94], [-9.77, -2.49, 6.99], [-10.91, -4.45, 7.09], [-4.82, -5.39, 7.99], [-2.27, -1.12, 7.75], [-13.49, -6.67, 8.1], [-4.89, -8.37, 8.47], [-4.11, -3.86, 8.6], [-1.41, -2.34, 8.81], [-3.89, -1.27, 8.87], [-11.8, -8.57, 8.94], [-12.01, -4.21, 8.91], [-10.88, -6.08, 9.2], [-12.42, -7.01, 9.77], [-4.84, -2.58, 9.88], [-13.89, -7.95, 10.41], [-2.56, -0.88, 10.63], [-3.1, -5.42, 10.6], [-10.76, -3.91, 10.82], [-3.39, -2.78, 10.98], [-10.43, -1.26, 11.08], [-9.98, -5.82, 11.19], [-11.41, -7.6, 11.37], [-4.93, -8.55, 11.94], [-2.47, -4.11, 11.9], [-3.4, -0.62, 12.51], [-4.82, -2.44, 12.7], [-4.34, -6.96, 12.81], [-11.37, -5.39, 12.97], [-3.98, -4.35, 13.02], [-1.88, -2.79, 13.18], [-12.21, -7.31, 13.29], [-0.94, -0.25, 13.48], [-2.46, -1.2, 14.05], [-4.93, -5.64, 14.05], [-3.98, -2.15, 14.62], [-2.57, -3.98, 14.81], [-12.9, -8.5, 14.92], [-10.79, -6.93, 15.08], [-3.4, -5.89, 15.13], [-10.44, -4.32, 15.29], [-9.95, -8.85, 15.4], [-1.52, -1.79, 15.6], [-4.93, -2.74, 16.16], [-12.31, -7.18, 16.16], [-3.4, -3.69, 16.73], [-4.82, -5.51, 16.92], [-4.34, -1.15, 17.04], [-11.37, -8.47, 17.2], [-13.84, -7.43, 17.24], [-11.73, -5.86, 17.4], [-2.36, -1.5, 17.51], [-10.79, -3.32, 17.71], [-2.46, -4.27, 18.28], [-4.93, -8.71, 18.28], [-3.98, -5.22, 18.84], [-12.42, -7.05, 19.04], [-3.05, -2.69, 19.15], [-0.94, -1.12, 19.31], [-3.4, -0.08, 19.35], [-10.44, -7.39, 19.51], [-9.95, -3.04, 19.63], [-11.37, -4.86, 19.82], [-4.92, -5.81, 20.41], [-2.46, -1.36, 20.4], [-13.24, -6.75, 20.98], [-4.81, -8.52, 21.18], [-4.32, -4.21, 21.25], [-1.51, -2.68, 21.36], [-3.98, -1.57, 21.49], [-1.86, -0.05, 21.67], [-12.19, -4.6, 21.7], [-10.76, -6.39, 21.94], [-12.27, -7.32, 22.58], [-4.93, -2.89, 22.44], [-13.84, -8.24, 23.2], [-2.64, -1.14, 23.34], [-12.86, -5.74, 23.42], [-10.8, -4.2, 23.48], [-3.39, -3.09, 23.53], [-10.5, -1.57, 23.7], [-9.92, -6.17, 23.94], [-11.29, -7.89, 24.05], [-9.92, -0.06, 24.65], [-2.51, -4.34, 24.5], [-3.46, -1.08, 25.31], [-4.92, -2.86, 25.17], [-4.05, -4.67, 25.59], [-11.51, -3.51, 25.91], [-9.34, -0.87, 38.29], [-1.05, -1.82, 37.28], [-4.43, -7.9, 37.34], [-7.73, -1.74, 37.29], [-10.95, -3.84, 36.06], [-10.99, -5.77, 34.85], [-2.69, -2.81, 34.82], [-9.31, -2.96, 34.85], [-12.58, -6.78, 33.57], [-4.34, -7.77, 32.28], [-7.69, -1.86, 32.32], [-1.09, -1.74, 32.3], [-9.31, -0.85, 31.0], [-9.27, -2.81, 29.74], [-6.03, -8.77, 29.67], [-12.56, -8.89, 29.76], [-10.89, -3.85, 28.55], [-2.73, -4.85, 27.36], [-1.21, -1.86, 27.35], [-9.43, -4.97, 27.3], [-4.41, -3.83, 38.29], [-5.98, -4.78, 37.28], [-4.43, -1.97, 37.34], [-2.81, -4.7, 37.29], [-6.03, -6.8, 36.06], [-6.06, -8.73, 34.85], [-7.61, -5.78, 34.82], [-4.38, -5.92, 34.85], [-2.73, -0.86, 33.57], [-4.34, -1.85, 32.28], [-2.77, -4.82, 32.32], [-6.01, -4.7, 32.3], [-4.37, -3.84, 31.02], [-4.42, -5.83, 29.79], [-5.9, -2.83, 29.68], [-2.7, -2.94, 29.78], [-6.01, -6.85, 28.38], [-7.1, -7.69, 26.35], [-5.9, -4.9, 27.25], [-14.13, -7.86, 27.3], [-9.34, -6.79, 38.29], [-10.9, -7.74, 37.28], [-9.35, -4.93, 37.34], [-7.73, -7.66, 37.29], [-6.03, -0.88, 36.06], [-6.06, -2.81, 34.85], [-12.54, -8.74, 34.82], [-9.31, -8.88, 34.85], [-7.65, -3.82, 33.57], [-9.26, -4.81, 32.28], [-7.69, -7.78, 32.32], [-10.94, -7.66, 32.3], [-9.28, -6.73, 31.06], [-9.41, -8.66, 29.91], [-10.93, -5.75, 29.83], [-7.64, -6.01, 29.65], [-5.94, -0.81, 28.56], [-7.3, -1.74, 27.09], [-10.94, -7.6, 27.36], [-4.15, -1.18, 27.37]], "largest_force_eV_per_A": 0.072}, "notes_on_the_results": {"warnings": ["ScAlO₃'s bare levels, and so the dipole, are those of its partly filled plane, and may be far from a real surface's. So may the line-up, where the crystals hardly bond."]}, "run_times": ["structure search with the learned potential PET-MAD and D3 (240 atoms): 1,635 s on 16 vCPUs (AMD EPYC).", "r²SCAN+rVV10 potentials and edges of a bulk crystal in our DFT code (20 atoms): 5 s on 16 vCPUs (AMD EPYC).", "HSE06 band edges of a bulk crystal in our DFT code (20 atoms): 11 s on 16 vCPUs (AMD EPYC).", "r²SCAN+rVV10 relaxation of a slab in our DFT code, 7 runs (60 to 240 atoms): 60 to 1,045 s each on 16 vCPUs (AMD EPYC, Intel Xeon).", "r²SCAN+rVV10 single point of a slab in our DFT code, 3 runs (240 atoms): 350 to 451 s each on 60 vCPUs (Intel Xeon).", "r²SCAN+rVV10 single point of a slab in our DFT code, 4 runs (60 to 180 atoms): 116 to 139 s each on 16 vCPUs (AMD EPYC, Intel Xeon)."]}